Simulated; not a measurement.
{"material": "R-3c LaAlO₃(0001) on R-3m MgAl₂Se₄(0001)", "family": "junctions of semiconductors and insulators", "design": {"substrate": "MgAl2Se4", "film": "LaAlO3", "fit": 1}, "method": "One abrupt interface between two stoichiometric slabs in vacuum, at 0 K, with the film strained to the substrate. Indices are on the axes of each space group's standard setting. Each crystal was relaxed beforehand in r²SCAN+rVV10 in VASP. The learned potential PET-MAD ranked its faces and endings, and with D3 chose the arrangement, and but for magnetic metals and some other magnets set the film's thinning and inner displacements and each slab's far face, which DFT holds as they are. r²SCAN+rVV10 in our DFT code (PAW, 480 eV, dipole correction) relaxed up to 6 Å on each side of the interface, and the same atoms of each slab alone, for up to three pairs of endings. The values are those of the pair with the highest work of separation less the cost of its two cuts, which is the potential's less what the bare slabs gain in DFT. Band edges are those of the unstrained bulk crystals in HSE06, plus any spin–orbit shift from r²SCAN in VASP, lined up by the atoms' potentials in each slab's middle, and followed to the interface along any field there.", "check_against_measurements": {"summary": "The valence offsets were compared with published measurements on 103 pairs, whatever face was measured, and the conduction offsets on 40, many of them derived from measured gaps. They were 0.91 and 0.93 eV off (root mean square). Half of the valence offsets were within 0.38 eV, but 19 missed by over 1 eV, and the worst by 3.9 eV. Sorted afterwards, those with a face that is said to be made neutral by a partly filled plane, or with a warning of a field, did no better than predicting no change, and those with a gap of over 6 eV were about 1.2 eV off. The work and the dipole are unchecked. About a fifth of the library was added after this comparison: most of its magnets, ordered alloys and semimetals, every crystal of over 24 atoms, and those with Pr, Nd or a noble gas.", "properties": {"valence offset": {"bar": "missed, with a mean error in a change of 0.92 eV, against a bar of 0.35 and 1.76 for predicting no change", "least_change_taken_as_resolved": "0.95 eV"}, "conduction offset": {"bar": "missed, with a mean error in a change of 0.70 eV, against a bar of 0.35 and 1.42 for predicting no change", "least_change_taken_as_resolved": "0.95 eV"}}}, "known_limit": "Our DFT code often warns that a k-mesh, which is shifted off Γ, lacks the crystal's symmetry. For 107 bulk crystals with that warning, the HSE06 gaps were within 0.1 eV of VASP's. Its effect on the slabs is untested.", "warnings": ["Nothing tests how far the two crystals would react in time, or whether this interface could be grown. Other faces, endings or oxygen contents can give very different values."], "caution": "Some of these results are doubtful; see the notes after them.", "substrate": {"formula": "MgAl2Se4", "space_group": "R-3m", "lattice_lengths_A": [3.874, 3.874, 38.571], "face": "(0001)", "cells_in_the_ending": 1, "outer_planes_before_relaxing": "Se, Al at 1.1 Å", "on_the_relaxed_bare_face": "each element's outermost atom lies at a depth of 0.0 Å for Se, 1.1 Å for Al and 4.8 Å for Mg", "hse06_gap_eV": 1.96, "r2scan_rvv10_gap_without_spin_orbit_coupling_eV": 1.75, "spin_orbit_coupling_included": true, "bare_ionisation_energy_eV": 5.38, "bare_electron_affinity_eV": 3.42}, "film": {"formula": "LaAlO3", "space_group": "R-3c", "lattice_lengths_A": [5.35, 5.35, 13.066], "face": "(0001)", "cells_in_the_ending": 2, "outer_planes_before_relaxing": "LaO₃, Al₂ at 1.1 Å, La₂O₆ at 2.2 Å", "on_the_relaxed_bare_face": "each element's outermost atom lies at a depth of 0.0 Å for O, 0.1 Å for La and 1.5 Å for Al", "note": "The lattice lengths are the unstrained crystal's, and the bare levels the strained film's.", "hse06_gap_eV": 5.24, "r2scan_rvv10_gap_without_spin_orbit_coupling_eV": 4.34, "spin_orbit_coupling_included": true, "bare_ionisation_energy_eV": 6.72, "bare_electron_affinity_eV": 1.47}, "fit": "4 cells of LaAlO₃(0001) on 7 of MgAl₂Se₄(0001), with [11-20] along [41-50], in 91.0 Å² and 278 atoms; the film is strained by −4.2% and −4.2% in the plane and +1.9% along its normal", "values": {"valence_offset_eV": -1.47, "conduction_offset_eV": 1.82, "work_of_separation_J_per_m2": 0.29, "shortest_distance_across_A": 3.17, "interface_dipole_eV": -0.14, "alignment": "straddling (type I), with the lower conduction edge in MgAl₂Se₄ and the higher valence edge in MgAl₂Se₄"}, "standard_errors": {}, "definitions": {"valence_offset_eV": "The film's valence edge less the substrate's.", "conduction_offset_eV": "The film's conduction edge less the substrate's.", "work_of_separation_J_per_m2": "The energy to part the interface into two relaxed slabs, with the film still strained.", "shortest_distance_across_A": "The shortest distance between an atom of the substrate and one of the film.", "interface_dipole_eV": "How far joining raises the film's levels against the substrate's, from where a common vacuum level puts them."}, "search": ["the learned potential PET-MAD, with D3's dispersion, relaxed 32 placings, and has a work of separation of 0.36 J/m² for this one", "MgAl₂Se₄ ends, before relaxing and in one cell of its face, in Se, Al at 1.1 Å", "LaAlO₃(0001) is made neutral by a partly filled outer plane, and ends, before relaxing and in 2 cells of its face, in LaO₃, Al₂ at 1.1 Å, La₂O₆ at 2.2 Å"], "other_endings": [], "bonding": "shortest distance across 3.17 Å (O–Se, the film's atom first); contacts within 1.17 times their covalent radii and 0.7 Å of both atoms' shortest: La–Se 2.2 per nm² at 3.22–3.27 Å", "structure": {"cell_A": [[-1.937, 10.065, 0.0], [-7.748, -6.71, 0.0], [0.0, 0.0, 60.48]], "symbols": "Se Al Se Mg Se Al Se Se Al Se Mg Se Al Se Se Al Se Mg Se Al Se Se Al Se Mg Se Al Se Se Al Se Mg Se Al Se Se Al Se Mg Se Al Se Se Al Se Mg Se Al Se Se Al Se Mg Se Al Se Se Al Se Mg Se Al Se Se Al Se Mg Se Al Se Se Al Se Mg Se Al Se Se Al Se Mg Se Al Se Se Al Se Mg Se Al Se Se Al Se Mg Se Al Se La O O O Al Al La O O O La O O O Al Al La O O O La O O O Al Al La O O O La O O O Al Al La O O O La O O O Al Al La O O O La O O O Al Al La O O O La O O O Al Al La O O O La O O O Al Al La O O O La O O O Al Al O O La O La O O O Al Al La O O O La O O O Al Al La O O O La O O O Al Al La O O O La O O O Al Al La O O O La O O O Al Al La O O O La O O O Al Al La O O O La O O O Al Al La O O O La O O O Al Al La O O O La O O O Al Al O O La O", "substrate_atoms": 98, "positions_from_the_learned_potential_A": [[-3.87, -2.25, 7.36], [-5.81, -1.13, 8.42], [-5.81, -1.12, 10.71], [-3.87, -2.24, 12.14], [-3.87, -0.0, 13.57], [-5.81, -3.36, 15.86], [-3.87, -2.24, 16.91], [-3.87, -0.0, 20.23], [-3.87, -2.24, 21.28], [-3.87, -2.24, 23.56], [-5.81, -3.36, 25.0], [-5.81, -1.12, 26.47], [-5.83, -1.12, 28.76], [-5.81, -3.35, 29.82], [-5.81, 1.1, 7.36], [-7.75, 2.22, 8.42], [-7.75, 2.24, 10.71], [-5.81, 1.12, 12.14], [-5.81, 3.36, 13.57], [-7.75, 0.0, 15.86], [-5.81, 1.12, 16.91], [-5.81, 3.36, 20.23], [-5.81, 1.12, 21.28], [-5.81, 1.12, 23.56], [-7.75, -0.0, 25.0], [-7.75, 2.23, 26.41], [-7.76, 2.15, 28.68], [-7.78, -0.02, 29.81], [-1.93, 1.1, 7.36], [-3.87, 2.22, 8.42], [-3.87, 2.24, 10.71], [-1.94, 1.12, 12.14], [-1.94, 3.36, 13.57], [-3.87, 0.0, 15.86], [-1.94, 1.12, 16.91], [-1.94, 3.36, 20.23], [-1.94, 1.12, 21.28], [-1.94, 1.12, 23.56], [-3.87, -0.0, 25.0], [-3.87, 2.23, 26.42], [-3.81, 2.18, 28.7], [-3.88, -0.01, 29.81], [-3.87, 4.46, 7.36], [-5.81, 5.58, 8.42], [-5.81, 5.59, 10.71], [-3.87, 4.47, 12.14], [-3.87, 6.71, 13.57], [-5.81, 3.36, 15.86], [-3.87, 4.47, 16.91], [-3.87, 6.71, 20.23], [-3.87, 4.47, 21.28], [-3.87, 4.47, 23.56], [-5.81, 3.36, 25.0], [-5.82, 5.59, 26.43], [-5.8, 5.67, 28.71], [-5.81, 3.34, 29.64], [-7.74, 4.46, 7.36], [-7.75, -4.49, 8.42], [-7.75, -4.47, 10.71], [-7.75, 4.47, 12.14], [-5.81, -3.36, 13.57], [-0.0, 0.0, 15.86], [-7.75, 4.47, 16.91], [-5.81, -3.36, 20.23], [-7.75, 4.47, 21.28], [-7.75, 4.47, 23.56], [0.0, 0.0, 25.0], [-7.75, -4.47, 26.41], [-7.71, -4.43, 28.68], [-7.75, -6.7, 29.66], [-7.74, -2.25, 7.36], [-1.93, 5.58, 8.42], [-1.94, 5.59, 10.71], [-7.75, -2.24, 12.14], [-7.75, -0.0, 13.57], [-1.94, 3.36, 15.86], [-7.75, -2.24, 16.91], [-7.75, -0.0, 20.23], [-7.75, -2.24, 21.28], [-7.75, -2.24, 23.56], [-1.94, 3.36, 25.0], [-1.94, 5.58, 26.45], [-1.96, 5.61, 28.73], [-1.91, 3.33, 29.79], [-1.93, 7.81, 7.36], [-1.93, -1.13, 8.42], [-1.94, -1.12, 10.71], [-1.94, 7.83, 12.14], [-0.0, -0.0, 13.57], [-3.87, 6.71, 15.86], [-1.94, 7.83, 16.91], [-0.0, -0.0, 20.23], [-1.94, 7.83, 21.28], [-1.94, 7.83, 23.56], [-3.87, 6.71, 25.0], [-1.94, -1.13, 26.45], [-1.98, -1.17, 28.73], [-3.88, 6.69, 29.84], [-1.72, 5.97, 52.9], [-3.33, 4.28, 52.52], [-4.3, 6.82, 52.67], [-8.89, 1.42, 53.12], [-3.79, 0.31, 51.55], [-4.52, 5.34, 51.62], [-2.8, 3.13, 50.59], [-4.24, -1.15, 50.63], [-5.85, 6.42, 50.72], [-3.37, 5.75, 50.33], [-3.77, 8.12, 50.55], [-8.14, -4.38, 50.6], [-9.63, 3.07, 50.64], [-2.34, 0.62, 50.64], [-4.71, -2.51, 49.46], [-0.86, 0.89, 49.57], [-8.59, 2.01, 48.33], [-2.28, 4.51, 48.33], [-2.66, 7.06, 48.29], [-3.19, -2.27, 48.45], [-4.73, 5.31, 48.34], [-1.35, -0.51, 48.4], [-1.79, 1.97, 48.35], [-7.13, -5.59, 48.41], [-2.78, 3.1, 47.27], [-3.74, 8.14, 47.27], [-4.72, -2.48, 46.15], [-3.24, 1.7, 46.16], [-2.81, -0.83, 46.15], [-2.31, 8.45, 46.16], [-0.85, 0.87, 46.15], [-4.21, 6.73, 46.16], [-3.78, 4.2, 46.15], [-6.18, 5.1, 46.16], [-3.76, 0.31, 45.04], [-4.72, 5.34, 45.04], [-7.63, 4.79, 43.93], [-9.12, 0.6, 43.94], [-9.54, 3.13, 43.93], [-2.3, 0.56, 43.93], [-3.75, 8.14, 43.93], [-8.15, -4.43, 43.94], [-5.67, 6.48, 43.93], [-3.26, 5.59, 43.93], [-4.72, -2.49, 42.82], [-0.85, 0.87, 42.82], [-3.75, 0.31, 41.71], [-5.18, -3.9, 41.72], [-1.84, 1.97, 41.71], [-7.15, -5.53, 41.72], [-4.72, 5.34, 41.71], [-1.3, -0.54, 41.72], [-2.81, 7.0, 41.71], [-3.28, -2.17, 41.72], [-2.79, 3.11, 40.6], [-3.76, 8.14, 40.6], [-4.72, -2.48, 39.49], [-8.15, 3.4, 39.5], [-3.73, 4.25, 39.49], [-6.17, 5.03, 39.49], [-0.85, 0.87, 39.49], [-4.27, 6.75, 39.5], [-2.76, -0.79, 39.49], [-2.3, 8.39, 39.49], [-3.77, 0.31, 38.38], [-4.73, 5.35, 38.38], [-2.78, 3.14, 37.29], [-4.22, -1.1, 37.26], [-5.73, 6.47, 37.3], [-3.29, 5.66, 37.24], [-3.77, 8.12, 37.31], [-8.14, -4.45, 37.33], [-1.95, 9.78, 37.36], [-2.38, 0.65, 37.2], [-1.8, 5.88, 36.07], [-0.86, 0.89, 36.19], [-8.58, 2.02, 35.1], [-2.28, 4.44, 35.05], [-2.72, 7.05, 34.99], [-3.23, -2.23, 35.02], [-4.71, 5.32, 35.05], [-1.32, -0.47, 35.02], [-1.67, 2.04, 34.95], [-7.03, -5.67, 35.35], [-2.98, 3.11, 34.04], [-3.72, 8.15, 34.1], [-3.23, 1.63, 33.0], [-1.62, -1.35, 32.52], [-0.97, 0.81, 32.64], [-4.16, 4.18, 33.13], [-4.62, -2.42, 52.9], [-6.24, -4.1, 52.52], [-7.2, -1.57, 52.67], [-4.04, -0.26, 53.12], [-8.63, 1.99, 51.55], [-7.43, -3.05, 51.62], [-7.64, 4.81, 50.59], [-9.08, 0.53, 50.63], [-1.0, 4.74, 50.72], [-6.28, -2.64, 50.33], [-6.68, -0.27, 50.55], [-5.23, 4.01, 50.6], [-4.79, 1.4, 50.64], [-7.19, 2.3, 50.64], [-1.81, 5.88, 49.46], [-5.7, 2.57, 49.57], [-3.75, 0.34, 48.33], [-5.19, -3.88, 48.33], [-5.57, -1.33, 48.29], [-8.04, -0.59, 48.45], [-7.63, -3.08, 48.34], [-6.2, 1.16, 48.4], [-6.63, 3.65, 48.35], [-4.22, 2.8, 48.41], [-7.62, 4.78, 47.27], [-6.64, -0.25, 47.27], [-1.82, 5.9, 46.15], [-8.08, 3.37, 46.16], [-7.65, 0.85, 46.15], [-5.21, 0.06, 46.16], [-5.69, 2.55, 46.15], [-7.11, -1.66, 46.16], [-6.68, -4.18, 46.15], [-1.34, 3.42, 46.16], [-8.6, 1.99, 45.04], [-7.63, -3.04, 45.04], [-2.79, 3.11, 43.93], [-4.27, -1.08, 43.94], [-4.7, 1.45, 43.93], [-7.14, 2.23, 43.93], [-6.66, -0.25, 43.93], [-5.24, 3.96, 43.94], [-8.57, -1.9, 43.93], [-6.17, -2.8, 43.93], [-1.82, 5.9, 42.82], [-5.69, 2.55, 42.82], [-8.6, 1.99, 41.71], [-2.27, 4.49, 41.72], [-6.68, 3.64, 41.71], [-4.24, 2.86, 41.72], [-7.63, -3.04, 41.71], [-6.14, 1.14, 41.72], [-5.72, -1.39, 41.71], [-8.12, -0.5, 41.72], [-7.63, 4.78, 40.6], [-6.66, -0.25, 40.6], [-1.82, 5.9, 39.49], [-3.3, 1.72, 39.5], [-6.64, -4.14, 39.49], [-1.33, 3.35, 39.49], [-5.69, 2.55, 39.49], [-7.18, -1.64, 39.5], [-7.61, 0.89, 39.49], [-5.2, -0.0, 39.49], [-8.62, 1.99, 38.38], [-7.64, -3.04, 38.38], [-7.62, 4.82, 37.3], [-9.06, 0.58, 37.25], [-8.63, -1.91, 37.3], [-6.2, -2.74, 37.24], [-6.67, -0.27, 37.31], [-5.22, 3.95, 37.32], [-4.85, 1.4, 37.36], [-7.22, 2.34, 37.22], [-4.71, -2.51, 36.08], [-5.7, 2.57, 36.2], [-3.73, 0.33, 35.09], [-5.18, -3.94, 35.03], [-5.63, -1.34, 35.02], [-8.08, -0.57, 34.98], [-7.62, -3.08, 35.04], [-6.19, 1.2, 35.06], [-6.51, 3.71, 34.94], [-4.14, 2.7, 35.32], [-7.84, 4.77, 34.03], [-6.61, -0.24, 34.12], [-8.08, 3.27, 33.01], [-6.28, 0.3, 32.55], [-5.76, 2.49, 32.72], [-7.09, -4.25, 33.12]], "relaxed_positions_A": [[-3.87, -2.25, 7.36], [-5.81, -1.13, 8.42], [-5.81, -1.12, 10.71], [-3.87, -2.24, 12.14], [-3.87, 0.0, 13.57], [-5.81, -3.36, 15.86], [-3.87, -2.24, 16.91], [-3.87, 0.0, 20.23], [-3.87, -2.24, 21.28], [-3.87, -2.24, 23.56], [-5.81, -3.36, 25.0], [-5.81, -1.11, 26.47], [-5.83, -1.11, 28.76], [-5.81, -3.35, 29.81], [-5.81, 1.1, 7.36], [-7.75, 2.22, 8.42], [-7.75, 2.24, 10.71], [-5.81, 1.12, 12.14], [-5.81, 3.36, 13.57], [-7.75, 0.0, 15.86], [-5.81, 1.12, 16.91], [-5.81, 3.36, 20.23], [-5.81, 1.12, 21.28], [-5.81, 1.12, 23.56], [-7.75, 0.0, 25.0], [-7.75, 2.23, 26.41], [-7.76, 2.16, 28.69], [-7.79, -0.01, 29.81], [-1.93, 1.1, 7.36], [-3.87, 2.22, 8.42], [-3.87, 2.24, 10.71], [-1.94, 1.12, 12.14], [-1.94, 3.36, 13.57], [-3.87, 0.0, 15.86], [-1.94, 1.12, 16.91], [-1.94, 3.36, 20.23], [-1.94, 1.12, 21.28], [-1.94, 1.12, 23.56], [-3.87, 0.0, 25.0], [-3.86, 2.23, 26.42], [-3.82, 2.18, 28.71], [-3.88, -0.01, 29.83], [-3.87, 4.46, 7.36], [-5.81, 5.58, 8.42], [-5.81, 5.59, 10.71], [-3.87, 4.47, 12.14], [-3.87, 6.71, 13.57], [-5.81, 3.36, 15.86], [-3.87, 4.47, 16.91], [-3.87, 6.71, 20.23], [-3.87, 4.47, 21.28], [-3.87, 4.47, 23.56], [-5.81, 3.36, 25.0], [-5.82, 5.59, 26.43], [-5.8, 5.66, 28.71], [-5.81, 3.35, 29.63], [-7.74, 4.46, 7.36], [-7.75, -4.49, 8.42], [-7.75, -4.47, 10.71], [-7.75, 4.47, 12.14], [-5.81, -3.36, 13.57], [0.0, 0.0, 15.86], [-7.75, 4.47, 16.91], [-5.81, -3.36, 20.23], [-7.75, 4.47, 21.28], [-7.75, 4.47, 23.56], [0.0, 0.0, 25.0], [-7.74, -4.47, 26.41], [-7.71, -4.43, 28.69], [-7.74, -6.7, 29.66], [-7.74, -2.25, 7.36], [-1.93, 5.58, 8.42], [-1.94, 5.59, 10.71], [-7.75, -2.24, 12.14], [-7.75, 0.0, 13.57], [-1.94, 3.36, 15.86], [-7.75, -2.24, 16.91], [-7.75, 0.0, 20.23], [-7.75, -2.24, 21.28], [-7.75, -2.24, 23.56], [-1.94, 3.36, 25.0], [-1.95, 5.58, 26.44], [-1.96, 5.6, 28.73], [-1.91, 3.33, 29.78], [-1.93, 7.81, 7.36], [-1.93, -1.13, 8.42], [-1.94, -1.12, 10.71], [-1.94, 7.83, 12.14], [0.0, 0.0, 13.57], [-3.87, 6.71, 15.86], [-1.94, 7.83, 16.91], [0.0, 0.0, 20.23], [-1.94, 7.83, 21.28], [-1.94, 7.83, 23.56], [-3.87, 6.71, 25.0], [-1.94, -1.13, 26.45], [-1.98, -1.16, 28.74], [-3.89, 6.69, 29.83], [-1.71, 5.98, 52.93], [-3.33, 4.29, 52.55], [-4.29, 6.82, 52.7], [-8.88, 1.43, 53.15], [-3.79, 0.32, 51.58], [-4.52, 5.35, 51.65], [-2.8, 3.14, 50.62], [-4.23, -1.14, 50.67], [-5.84, 6.43, 50.75], [-3.36, 5.76, 50.36], [-3.77, 8.13, 50.58], [-8.13, -4.37, 50.63], [-9.63, 3.08, 50.67], [-2.34, 0.63, 50.67], [-4.71, -2.5, 49.49], [-0.86, 0.9, 49.6], [-8.58, 2.02, 48.36], [-2.28, 4.51, 48.37], [-2.65, 7.07, 48.32], [-3.19, -2.26, 48.48], [-4.72, 5.32, 48.37], [-1.35, -0.51, 48.43], [-1.78, 1.98, 48.38], [-7.12, -5.58, 48.44], [-2.77, 3.11, 47.3], [-3.73, 8.15, 47.3], [-4.72, -2.48, 46.18], [-3.23, 1.7, 46.19], [-2.8, -0.82, 46.18], [-2.3, 8.46, 46.19], [-0.84, 0.88, 46.18], [-4.2, 6.74, 46.19], [-3.77, 4.21, 46.18], [-6.18, 5.1, 46.19], [-3.75, 0.32, 45.08], [-4.72, 5.35, 45.08], [-7.62, 4.79, 43.97], [-9.11, 0.61, 43.97], [-9.54, 3.14, 43.96], [-2.29, 0.56, 43.96], [-3.75, 8.15, 43.97], [-8.14, -4.43, 43.97], [-5.66, 6.49, 43.96], [-3.26, 5.6, 43.96], [-4.72, -2.48, 42.86], [-0.84, 0.88, 42.86], [-3.75, 0.32, 41.74], [-5.17, -3.89, 41.75], [-1.84, 1.97, 41.74], [-7.14, -5.52, 41.75], [-4.72, 5.35, 41.74], [-1.3, -0.53, 41.75], [-2.8, 7.01, 41.74], [-3.27, -2.17, 41.75], [-2.78, 3.11, 40.64], [-3.75, 8.15, 40.64], [-4.72, -2.48, 39.53], [-8.14, 3.4, 39.53], [-3.73, 4.25, 39.52], [-6.16, 5.04, 39.53], [-0.84, 0.88, 39.53], [-4.27, 6.76, 39.53], [-2.76, -0.78, 39.52], [-2.29, 8.39, 39.53], [-3.77, 0.32, 38.4], [-4.73, 5.36, 38.4], [-2.78, 3.15, 37.32], [-4.22, -1.1, 37.27], [-5.72, 6.48, 37.32], [-3.29, 5.66, 37.25], [-3.76, 8.13, 37.33], [-8.14, -4.43, 37.33], [-1.95, 9.79, 37.38], [-2.39, 0.66, 37.2], [-1.8, 5.89, 36.09], [-0.86, 0.9, 36.2], [-8.58, 2.01, 35.1], [-2.27, 4.44, 35.07], [-2.72, 7.06, 35.0], [-3.22, -2.22, 35.02], [-4.71, 5.33, 35.06], [-1.32, -0.46, 35.02], [-1.66, 2.04, 34.93], [-7.03, -5.68, 35.36], [-2.97, 3.11, 34.05], [-3.72, 8.16, 34.1], [-3.23, 1.64, 33.0], [-1.59, -1.35, 32.52], [-0.95, 0.83, 32.68], [-4.14, 4.18, 33.13], [-4.62, -2.41, 52.93], [-6.23, -4.1, 52.55], [-7.2, -1.56, 52.7], [-4.04, -0.25, 53.15], [-8.63, 2.0, 51.58], [-7.42, -3.04, 51.65], [-7.64, 4.82, 50.62], [-9.08, 0.53, 50.67], [-1.0, 4.75, 50.75], [-6.27, -2.63, 50.36], [-6.67, -0.26, 50.58], [-5.23, 4.02, 50.63], [-4.78, 1.4, 50.67], [-7.18, 2.31, 50.67], [-1.8, 5.89, 49.49], [-5.7, 2.58, 49.6], [-3.74, 0.34, 48.36], [-5.18, -3.87, 48.37], [-5.56, -1.32, 48.32], [-8.03, -0.58, 48.48], [-7.63, -3.07, 48.37], [-6.19, 1.17, 48.43], [-6.62, 3.66, 48.38], [-4.22, 2.81, 48.44], [-7.61, 4.79, 47.3], [-6.64, -0.24, 47.3], [-1.81, 5.91, 46.18], [-8.08, 3.38, 46.19], [-7.65, 0.86, 46.18], [-5.21, 0.07, 46.19], [-5.69, 2.56, 46.18], [-7.11, -1.65, 46.19], [-6.68, -4.18, 46.18], [-1.33, 3.43, 46.19], [-8.59, 2.0, 45.08], [-7.62, -3.04, 45.08], [-2.78, 3.12, 43.97], [-4.27, -1.07, 43.97], [-4.69, 1.46, 43.96], [-7.13, 2.24, 43.96], [-6.65, -0.24, 43.97], [-5.24, 3.96, 43.97], [-8.57, -1.9, 43.96], [-6.16, -2.79, 43.96], [-1.81, 5.91, 42.86], [-5.69, 2.56, 42.86], [-8.59, 2.0, 41.74], [-2.26, 4.5, 41.75], [-6.68, 3.65, 41.74], [-4.24, 2.87, 41.75], [-7.62, -3.04, 41.74], [-6.14, 1.15, 41.75], [-5.71, -1.38, 41.74], [-8.11, -0.49, 41.75], [-7.62, 4.79, 40.64], [-6.66, -0.24, 40.64], [-1.81, 5.91, 39.53], [-3.3, 1.73, 39.53], [-6.63, -4.13, 39.52], [-1.32, 3.36, 39.53], [-5.69, 2.56, 39.53], [-7.17, -1.63, 39.53], [-7.6, 0.9, 39.52], [-5.2, 0.0, 39.53], [-8.62, 2.0, 38.4], [-7.64, -3.03, 38.4], [-7.62, 4.82, 37.33], [-9.06, 0.59, 37.26], [-8.62, -1.9, 37.31], [-6.19, -2.74, 37.25], [-6.66, -0.26, 37.33], [-5.22, 3.96, 37.33], [-4.85, 1.41, 37.39], [-7.23, 2.35, 37.21], [-4.71, -2.5, 36.1], [-5.7, 2.57, 36.21], [-3.73, 0.33, 35.08], [-5.18, -3.94, 35.06], [-5.63, -1.33, 35.04], [-8.07, -0.56, 34.98], [-7.61, -3.06, 35.06], [-6.18, 1.2, 35.06], [-6.5, 3.72, 34.93], [-4.14, 2.7, 35.33], [-7.83, 4.77, 34.05], [-6.6, -0.24, 34.12], [-8.09, 3.28, 33.02], [-6.24, 0.3, 32.56], [-5.75, 2.5, 32.74], [-7.07, -4.24, 33.13]], "largest_force_eV_per_A": 0.055}, "notes_on_the_results": {"warnings": ["In the slab of LaAlO₃, the elements' potentials have shifted from the bulk's by amounts that differ by 0.37 eV, and their mean places its edges.", "LaAlO₃'s bare levels, and so the dipole, are those of its partly filled plane, and may be far from a real surface's. So may the line-up, where the crystals hardly bond.", "The joined cell has rearranged, moving an atom of O in LaAlO₃ by 1.3 Å, and another search could end elsewhere.", "Alone, the slab of LaAlO₃ has rearranged, moving an atom of O by 1.2 Å, much as in the joined cell. Its bare levels are that slab's, and the work is measured against it."]}, "run_times": ["structure search with the learned potential PET-MAD and D3 (278 atoms): 914 s on 16 vCPUs (AMD EPYC).", "r²SCAN+rVV10 potentials and edges of a bulk crystal in our DFT code, 2 runs (7 to 10 atoms): 9 to 10 s each on 16 vCPUs (AMD EPYC, Intel Xeon).", "HSE06 band edges of a bulk crystal in our DFT code, 2 runs (7 to 10 atoms): 6 to 10 s each on 16 vCPUs (AMD EPYC).", "r²SCAN+rVV10 relaxation of a slab in our DFT code, 3 runs (98 to 278 atoms): 191 to 1,516 s each on 16 vCPUs (Intel Xeon).", "r²SCAN+rVV10 single point of a slab in our DFT code (278 atoms): 716 s on 60 vCPUs (Intel Xeon).", "r²SCAN+rVV10 single point of a slab in our DFT code, 2 runs (98 to 180 atoms): 137 to 256 s each on 16 vCPUs (Intel Xeon)."]}